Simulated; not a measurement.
{"film": "amorphous In–Ga–Zn oxide (In:Ga:Zn = 2:1:2)", "defect": "an added O₂ molecule", "series": "O₂ molecules in amorphous In–Ga–Zn oxide (In:Ga:Zn = 2:1:2), from site to site", "method": "Plane-wave PAW DFT in our DFT code, at the one k-point (¼, ¼, ¼) and at the film's own fixed lattice. r²SCAN found the structures, with the middle of a smooth cutoff at 330 eV in the searches and then at 540 eV. HSE06, DD-PBE0 and HISS are single points at those structures, at 510 eV. DD-PBE0 has 1/ε∞ = 0.265 of exact exchange, by the film's calculated ε∞, and HISS is a double range-separated hybrid. An even number of electrons was relaxed without spin, and then tested for a lower magnetic state in r²SCAN, but not in the hybrids. \"HSE06, relaxed\" is no single point, but has each structure converged again in HSE06. At each charge DFT relaxed starting structures about the site. Where a first round of those gave a form of the wanted sort, with an even number of electrons, a learned potential proposed more. The lowest form of that sort was taken, which needn't be the lowest in the cell. Where hops were searched, it then settled, step by step, into any lower minimum that it reaches with its charge kept, either over less than 0.2 eV or, if that minimum is no hop away, by a way no higher than its lowest hop. The film wasn't annealed about it. The two added O stay bonded: as a molecule at 0, a superoxide at −1 and a peroxide at −2. Unlike other even forms, the molecule was relaxed with spin, as a triplet, and has to keep at least 1.4 of its spin of 2 on its own atoms. Two separate added O may lie lower, and so may the charge −4, as two oxide ions. The first starts lay within about 3.5 Å of the chosen O, and were followed wherever they relaxed to. No dispersion correction was added, which would lower a molecule's energy in the film. Its turning and rattling are treated as harmonic vibrations, which is crude in a wide void. A hop moves the defect by over 1.5 Å, or changes which anions are bonded to each other. It keeps its charge all the way, and in r²SCAN has a barrier back of at least 0.15 eV. Ways on which the charge leaves for a band weren't aimed at, and don't count. A hop may only cross the void that it's in, and leaving that can take several times as much, so the lowest doesn't show how mobile it is. It starts beside its cell's widest void, so the barriers to leaving that are probably higher than those between narrower places. Only the triplet's moves to other voids were aimed at, and at most sites only to those in which the molecule has at least 1.6 of its spin. That shuts out narrow voids, and any where it shares its spin with the film's O. A way counts if it keeps 1.4 at every minimum, though it may have less at a saddle. Splitting, or bonding to the film's O as a singlet, may be easier. A hop's barrier is r²SCAN's highest saddle over the start, with no zero-point energy or correction for images. Where it has several, those within 0.1 eV of that one were tested too, and some lower ones, as where its prefactor is large. Its rate adds the waiting time over any of them that lengthens the wait by a quarter or more in some method. An untested one may still be the slowest. A rate is along that one way, and counts no time in any minimum but the start. A hop's end may fall further. A single hop may be undone, so these aren't the activation energies of diffusion. Climbing-image nudged elastic bands (NEBs) ran towards the likeliest neighbouring minima. A saddle was sought at each hump, and any that converged was relaxed down both sides, until saddles, or NEBs with no hump, joined the two ends, or a few rounds had run. The lowest hops found are given, with each sort of end in turn. Rates are from harmonic transition-state theory with quantum modes and no thermal expansion, times Skodje and Truhlar's tunnelling factor for a parabolic barrier. A prefactor is one saddle's rate divided by exp(−barrier/kT), so it includes the zero-point energy, which the barrier leaves out. Every method's rate has r²SCAN's prefactor, in which any other mode within 15 cm⁻¹ of zero counts as 15. The modes are the whole cell's, at the lower cutoff. Structures and charges are r²SCAN's. A way that was still unjoined after a few rounds of NEBs was dropped, unless those put it under every joined hop, in which case more were run. In, Ga and Zn count as bonded to O, F or N within 2.65, 2.35 and 2.5 Å, and to Cl within 0.35 more. Two anions are bonded within 2.1 Å, or 2.3 with Cl. A metal's count of O leaves out an added O₂. Its bond to O is broken or made if it passes that length by 0.15 Å on both sides.", "film's_making": "The film is modelled by 7 cubic, periodic and stoichiometric cells of 161 atoms, with no surface and no hydrogen of their own. A learned potential cooled each from a melt, at 10 K/ps from 1,900 to 700 K, at no pressure. 1 more of this film's cells was dropped for beginning to crystallise. r²SCAN relaxed the cells to zero pressure, though a cube keeps a shear stress of about 1 GPa, and aged them: it put a vacancy (neutral, and +2) or a proton at each O, or a hydride beside each metal atom, relaxed, undid that and relaxed again, and kept any form that was over 0.04 eV lower with no O–O or metal–metal bond. A wider search can still find lower ones. A sputtered or ALD film isn't made so, and its structure may differ.", "known_errors": "At 14 sites of seven such defects in two compositions, r²SCAN's search was repeated with about twice the starts and paths. Two, of F and Cl in an O's place, found lower starts and hadn't ended. Of the others' 14 lowest barriers, eight stayed within 0.05 eV, and six fell, by 3 to 23%, so a lower hop is often missed. Converged again in cells four times as large, in r²SCAN at the lower cutoff, 13 barriers moved by 0.06 eV (root mean square; 4% of their mean), and one of them by about 20%. Another, which moves 26 atoms, didn't converge there. At the same structures, 94 r²SCAN barriers, none of them O₂'s, differed in VASP by 0.05 eV (root mean square; 4% of their mean), and the oxide ion's by 9%. Against the RPA at the same structures, 131 barriers of F, Cl, N₂ and the oxide ion differed by 8% in r²SCAN, 4% in HSE06, 5% in DD-PBE0 and 14% in HISS (root mean squares, over their mean of 1.3 eV). These defects' prefactors weren't tested, and nor was the harmonic approximation.", "lab_check": "We know of no measured barrier or rate that is surely this defect's, so these values are unchecked.", "cell": {"atoms": "In28 Ga14 Zn28 O91", "side_Å": 12.71, "film's_density_g/cm³": 6.03}, "site": "cell 2, site 118, an O that was chosen beside its cell's widest void", "charges": [{"charge": "0", "start": {"it_is": "a triplet O₂ molecule", "bonds": ["O–O at 1.220 Å"], "its_anions": [{"atom": "O", "its_metals_(and_how_many_O_each_has)": "none", "Bader_charge_e": -0.1, "spin": 0.86}, {"atom": "O", "its_metals_(and_how_many_O_each_has)": "Zn at 2.44 Å (4 O)", "Bader_charge_e": -0.08, "spin": 0.89}]}, "other_charges'_lowest_forms,_with_electrons_at_the_conduction_edge": {"−1": {"away_Å": 0.6, "over_this_start,_with_that_move_but_no_barrier_eV": {"r²SCAN": -0.42, "HSE06": -0.72, "DD-PBE0": -1.09, "HISS": -1.21}}, "−2": {"away_Å": 0.6, "over_this_start,_with_that_move_but_no_barrier_eV": {"r²SCAN": -0.37, "HSE06": -0.89, "DD-PBE0": -1.63, "HISS": -1.88}}}, "search": "12 relaxations at neighbouring places, 12 NEBs and 9 saddles, some of which may be the same", "hops": [{"hop": "O₂ moves to another place", "its_move_Å": 3.71, "saddles_on_the_way": 1, "film's_change": {"furthest_move": "O by 4.20 Å", "move_over_0.5_Å": "2 O"}, "saddle": {"its_unstable_mode_moves_most": "O", "bonds": ["O–O at 1.221 Å"], "its_anions": [{"atom": "O", "its_metals_(and_how_many_O_each_has)": "none", "Bader_charge_e": -0.06, "spin": 0.92}, {"atom": "O", "its_metals_(and_how_many_O_each_has)": "none", "Bader_charge_e": -0.09, "spin": 0.89}], "atoms_within_3.5_Å_of_the_moving_O_xyz": "O 0.00 0.00 0.00; O 0.02 0.70 -1.00; O -0.26 -1.95 -1.51; Zn -1.57 1.89 0.65; O 0.14 2.20 1.44; O -2.47 0.76 -0.89; O 2.53 0.34 -1.03; In 2.18 1.59 0.66; In 1.88 -1.89 -1.10; O 1.97 -2.25 0.95; O -2.60 -1.70 1.13; O 2.24 0.56 2.39; In -1.82 -2.84 -0.44; In -2.17 -0.37 -2.70", "imaginary_wavenumber_cm⁻¹": 55}, "end": {"it_is": "a triplet O₂ molecule", "bonds": ["O–O at 1.217 Å"], "its_anions": [{"atom": "O", "its_metals_(and_how_many_O_each_has)": "none", "Bader_charge_e": -0.11, "spin": 0.85}, {"atom": "O", "its_metals_(and_how_many_O_each_has)": "none", "Bader_charge_e": -0.1, "spin": 0.88}]}, "end_over_the_start_eV": {"r²SCAN": 0.16, "HSE06": 0.11, "DD-PBE0": 0.11, "HISS": 0.03}, "barrier_eV": {"r²SCAN": 0.52, "HSE06": 0.44, "DD-PBE0": 0.43, "HISS": 0.36}, "barrier's_range_across_methods": {"eV": 0.16, "percent_of_their_mean": 37}, "zero-point_change_eV": 0.03, "rates": {"100 °C": {"prefactor_THz": 0.65, "log10_of_the_rate_per_second": {"r²SCAN": 4.8, "HSE06": 5.9, "DD-PBE0": 6.0, "HISS": 7.0}, "range_in_decades": 2.2}, "250 °C": {"prefactor_THz": 0.74, "log10_of_the_rate_per_second": {"r²SCAN": 6.9, "HSE06": 7.6, "DD-PBE0": 7.8, "HISS": 8.4}, "range_in_decades": 1.5}, "400 °C": {"prefactor_THz": 0.78, "log10_of_the_rate_per_second": {"r²SCAN": 8.0, "HSE06": 8.6, "DD-PBE0": 8.7, "HISS": 9.2}, "range_in_decades": 1.2}}}], "notes": ["In r²SCAN, HSE06, DD-PBE0 and HISS, another charge's lowest form lies under the top of every hop that was found, so it may sooner change its charge in a film that has free electrons. Doing so in place may take more.", "At the start, relaxing in HSE06 led to another structure, with a move of 0.6 Å, so that has no value."]}], "note_on_the_runs": "A run of rough relaxations has up to four, with the time of all and the steps of the longest.", "run_times": ["rough r²SCAN relaxations of a search, in our DFT code, 3 runs (163 atoms): 1,047 to 1,927 s each on 8 vCPUs (AMD EPYC, Intel Xeon).", "rough r²SCAN bands, with their saddles and descents, in our DFT code, 12 runs (163 atoms): 327 to 9,297 s each on 8 vCPUs (AMD EPYC, AMD EPYC 9755, Intel Xeon).", "r²SCAN saddle search and single point, in our DFT code (163 atoms): 589 s on 16 vCPUs (AMD EPYC).", "single points in HSE06, DD-PBE0, HISS, with the search for lower states, in our DFT code, 2 runs (163 atoms): 137 to 204 s each on one H100.", "HSE06 saddle search and single point, in our DFT code (163 atoms): 101 s on one H100.", "r²SCAN relaxation and single point, in our DFT code (163 atoms): 782 s on 16 vCPUs (AMD EPYC 9755).", "HSE06 relaxation and single point, in our DFT code (163 atoms): 78 s on one H100.", "the whole cell's rough r²SCAN force constants, by finite differences, in our DFT code, 2 runs (163 atoms): 273 to 282 s each on one H100."]}